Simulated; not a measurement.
{"series": "Core-level shifts of the host's atoms around an interstitial guest next to a vacancy of O in zircon, ZrSiO₄", "what_changes": "the guest and the charge, and with them at times the shape or the kind of site", "about": "These values are gathered from the members' own records, and the series may have further members that aren't given here. A pair of members is compared in the methods that have both. The methods disagree on it if two put it in opposite orders, each by more than any stated margin, and it's otherwise too close to tell if one is within that margin. Signs are counted likewise. A percentage is null where the mean size is within the margin. Agreement between methods doesn't show that they're right.", "quantities": [{"quantity": "the Si 2p shift of the defect's own Si, or else of the one whose bonds it changes most, or if our count of bonds finds none, of the one within 5.5 Å that has the largest initial-state shift, against its own site in the perfect crystal (or, if it's on none, the mean of the sites), in eV", "methods_and_checks": ["Each is a ΔSCF shift in VASP, with a whole core hole, on r²SCAN's structure in a cell of 180 sites, and is positive for a higher binding energy. A small v is a vacancy. This method missed its lab check: r²SCAN's shifts of hosts' atoms were a mean 56% off those measured for the same bonds at surfaces, at interfaces and in films, mostly too large at charged defects and too small at neutral ones, and its shifts of guests were 89% off. That of Si–H in silicon had the wrong sign, and no metal's line was checked. In our tests on a few gas molecules, the frozen core of this PAW file for Si made Si 2p shifts about 10% larger than all-electron ΔSCF's in PySCF with bonds to F or Cl, and about 20% with bonds to O."], "members": [{"member": "v_O–H_i(+1)", "note": "The Si is on or near a site of its own, 1.5 Å from the nearest part of the defect, and has 1 H at 1.52 Å and 3 O at 1.61 Å. The H fills the vacancy, so this is simply H on that site.", "r²SCAN": 0.4, "HSE06": 0.44, "PBEsol": 0.38}, {"member": "v_O–H_i(-1)", "note": "The Si is on or near a site of its own, 1.4 Å from the nearest part of the defect, and has 3 O at 1.68 to 1.70 Å.", "r²SCAN": -1.75, "HSE06": -1.74, "PBEsol": -1.54}, {"member": "v_O–H_i(-3)", "note": "The Si is on or near a site of its own, 1.3 Å from the nearest part of the defect, and has 3 O at 1.74 to 1.77 Å and 1 H at 1.76 Å.", "r²SCAN": -2.92, "HSE06": -2.93, "PBEsol": -2.69}], "agreement": {"margin": 0.1, "all methods": {"on_each_member's_sign": {"agree": 3, "disagree": 0}, "on_each_pair's_order": {"agree": 3, "disagree": 0}}, "HSE06 against r²SCAN": {"on_each_member's_sign": {"agree": 3, "disagree": 0}, "on_each_pair's_order": {"agree": 3, "disagree": 0}, "mean_difference": 0.0133, "mean_absolute_difference_as_percent_of_the_mean_size": 1.2, "mean_absolute_difference_in_changes_between_members_as_percent_of_their_mean_size": 1.5}, "PBEsol against r²SCAN": {"on_each_member's_sign": {"agree": 3, "disagree": 0}, "on_each_pair's_order": {"agree": 3, "disagree": 0}, "mean_difference": 0.14, "mean_absolute_difference_as_percent_of_the_mean_size": 9.1, "mean_absolute_difference_in_changes_between_members_as_percent_of_their_mean_size": 7.5}}}, {"quantity": "the O 1s shift of any O that is bonded to H, or else of the defect's own O, or else of the one whose bonds it changes most, or if our count of bonds finds none, of the one within 5.5 Å that has the largest initial-state shift, against its own site in the perfect crystal (or, if it's on none, the mean of the sites), in eV", "methods_and_checks": ["Each is a ΔSCF shift in VASP, with a whole core hole, on r²SCAN's structure in a cell of 180 sites, and is positive for a higher binding energy. A small v is a vacancy. This method missed its lab check: r²SCAN's shifts of hosts' atoms were a mean 56% off those measured for the same bonds at surfaces, at interfaces and in films, mostly too large at charged defects and too small at neutral ones, and its shifts of guests were 89% off. That of Si–H in silicon had the wrong sign, and no metal's line was checked."], "members": [{"member": "v_O–H_i(+1)", "note": "The O is on or near a site of its own, 4.2 Å from the nearest part of the defect, and has 1 Si at 1.63 Å and 2 Zr at 2.04 to 2.29 Å. It was chosen for its initial-state shift. The H fills the vacancy, so this is simply H on that site.", "r²SCAN": 0.59, "HSE06": 0.59, "PBEsol": 0.57}, {"member": "v_O–H_i(-1)", "note": "The O is on or near a site of its own, 4.1 Å from the nearest part of the defect, and has 1 Si at 1.62 Å and 2 Zr at 2.25 to 2.34 Å. It was chosen for its initial-state shift.", "r²SCAN": -0.73, "HSE06": -0.75, "PBEsol": -0.7}, {"member": "v_O–H_i(-3)", "note": "The O is on or near a site of its own, 4.3 Å from the nearest part of the defect, and has 1 Si at 1.58 Å and 1 Zr at 2.00 Å. With the hole the lowest empty level lies only 0.19 eV in PBEsol above the highest filled one, at this k-point. So some charge may have fallen towards that hole, or another final state may lie close by, and this shift is less sure.", "r²SCAN": -1.45, "HSE06": -1.52, "PBEsol": -1.41}], "agreement": {"margin": 0.1, "all methods": {"on_each_member's_sign": {"agree": 3, "disagree": 0}, "on_each_pair's_order": {"agree": 3, "disagree": 0}}, "HSE06 against r²SCAN": {"on_each_member's_sign": {"agree": 3, "disagree": 0}, "on_each_pair's_order": {"agree": 3, "disagree": 0}, "mean_difference": -0.03, "mean_absolute_difference_as_percent_of_the_mean_size": 3.2, "mean_absolute_difference_in_changes_between_members_as_percent_of_their_mean_size": 3.4}, "PBEsol against r²SCAN": {"on_each_member's_sign": {"agree": 3, "disagree": 0}, "on_each_pair's_order": {"agree": 3, "disagree": 0}, "mean_difference": 0.0167, "mean_absolute_difference_as_percent_of_the_mean_size": 3.2, "mean_absolute_difference_in_changes_between_members_as_percent_of_their_mean_size": 2.9}}}, {"quantity": "the Zr 3d shift of the defect's own Zr, or else of the one whose bonds it changes most, or if our count of bonds finds none, of the one within 5.5 Å that has the largest initial-state shift, against its own site in the perfect crystal (or, if it's on none, the mean of the sites), in eV", "methods_and_checks": ["Each is a ΔSCF shift in VASP, with a whole core hole, on r²SCAN's structure in a cell of 180 sites, and is positive for a higher binding energy. A small v is a vacancy. This method missed its lab check: r²SCAN's shifts of hosts' atoms were a mean 56% off those measured for the same bonds at surfaces, at interfaces and in films, mostly too large at charged defects and too small at neutral ones, and its shifts of guests were 89% off. That of Si–H in silicon had the wrong sign, and no metal's line was checked."], "members": [{"member": "v_O–H_i(+1)", "note": "The Zr is on or near a site of its own, 2.3 Å from the nearest part of the defect, and has 7 O at 2.04 to 2.28 Å and 1 H at 2.34 Å. The H fills the vacancy, so this is simply H on that site.", "r²SCAN": 0.46, "HSE06": 0.48, "PBEsol": 0.43}, {"member": "v_O–H_i(-1)", "note": "The Zr is on or near a site of its own, 1.8 Å from the nearest part of the defect, and has 1 H at 1.93 Å and 7 O at 2.17 to 2.53 Å.", "r²SCAN": -1.51, "HSE06": -1.66, "PBEsol": -1.37}, {"member": "v_O–H_i(-3)", "note": "The Zr is on or near a site of its own, 1.5 Å from the nearest part of the defect, and has 1 H at 1.89 Å, 6 O at 2.22 to 2.75 Å, 1 Si at 2.58 Å and 1 Zr at 3.07 Å.", "r²SCAN": -4.48, "HSE06": -4.86, "PBEsol": -4.06}], "agreement": {"margin": 0.1, "all methods": {"on_each_member's_sign": {"agree": 3, "disagree": 0}, "on_each_pair's_order": {"agree": 3, "disagree": 0}}, "HSE06 against r²SCAN": {"on_each_member's_sign": {"agree": 3, "disagree": 0}, "on_each_pair's_order": {"agree": 3, "disagree": 0}, "mean_difference": -0.17, "mean_absolute_difference_as_percent_of_the_mean_size": 8.5, "mean_absolute_difference_in_changes_between_members_as_percent_of_their_mean_size": 8.1}, "PBEsol against r²SCAN": {"on_each_member's_sign": {"agree": 3, "disagree": 0}, "on_each_pair's_order": {"agree": 3, "disagree": 0}, "mean_difference": 0.177, "mean_absolute_difference_as_percent_of_the_mean_size": 9.1, "mean_absolute_difference_in_changes_between_members_as_percent_of_their_mean_size": 9.1}}}]}